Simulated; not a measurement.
{"property": "segregation of a dopant, solute or vacancy to a planar fault", "host": "Ru", "host_structure": "hcp", "fault": "coherent twin boundary on (1 0 -1 2)", "guest": "a vacancy of Ru", "series": ["Guests on sites of Ru at the coherent twin boundary on (1 0 -1 2) in hcp Ru"], "definition": "A segregation energy is that of the cell with the guest at a site, less that with it at the reference, 8.2 Å from the fault's middle. A negative one means that the fault binds the guest. The crystal is mirrored across the boundary.", "method": "r²SCAN, with plane waves and PAW, in a fixed periodic cell of 264 sites, in which the faults lie 17 Å apart and the guest 10.3 Å from its images. The learned potential PET-MAD, which knows no charge, relaxed 15 starts, with the guest or its neighbours pushed off each site. r²SCAN relaxed every atom, from each ideal site, keeping each start's symmetry. The plane waves faded out smoothly about a cutoff of 450 eV, with Gaussian smearing of 0.2 eV, and energies are taken to zero width. It was relaxed on 3×3×1 k-points, and its energy is on 6×6×2. The DFT code's search for lower electronic states ran on each final structure, on the coarser mesh, and included magnetic ones. PBEsol and RPBE repeated the main sites as single points on r²SCAN's structures, at 360 and 360 eV. The structures were scaled by 0.996 for PBEsol and 1.011 for RPBE, which brings the pure host to that functional's own volume. There is no spin–orbit coupling, and no vibration or temperature. Neighbours are listed out to 3.22 Å, or to 1.22 times the nearest one's distance if that is more.", "known_errors": "These segregation energies haven't been checked against measurements. Wider or longer cells, or denser k-meshes, moved the energies of ten substitutional solutes in nonmagnetic elemental metals by 0.005 eV (5%) on average, and at most by 0.02. Larger cells weren't tried in compounds. A search with three times the starts and no symmetry changed one of 13 cases drawn at random, none of them an interstitial, by over 0.01 eV. That was Ni in TiN, by 0.06, which can leave its site in several directions. A metal's expansion is an estimate, corrected by the finer mesh's stress and a guessed stiffness, and can differ by 0.05 Å from its relaxed structure's.", "doubts": ["Some of these results are doubtful; see the notes after them."], "segregation_energy_on_the_tighter_site_in_the_fault's_middle_plane_eV": {"r2SCAN": -1.126, "PBEsol": -1.208, "RPBE": -1.046}, "agreement": "The methods agree on the sign. They span 0.162, or 14% of their mean size.", "sites": [{"height_ang": 0.0, "segregation_energy_eV": {"r2SCAN": -1.126, "PBEsol": -1.208, "RPBE": -1.046}, "r2SCAN": {"without_the_guest": {"neighbours_ang": "4 Ru at 2.530, 1 Ru at 2.589, 4 Ru at 2.641, 2 Ru at 2.704", "bader_charge_e": -0.01}, "neighbours_ang": "4 Ru at 2.401, 1 Ru at 2.525, 4 Ru at 2.595, 2 Ru at 2.746", "segregation_on_the_coarser_mesh_eV": -1.133}}, {"height_ang": 0.0, "segregation_energy_eV": {"r2SCAN": -0.074, "PBEsol": -0.056, "RPBE": -0.079}, "r2SCAN": {"without_the_guest": {"neighbours_ang": "1 Ru at 2.589, 4 Ru at 2.669, 2 Ru at 2.704, 4 Ru at 2.928, 2 Ru at 2.934", "bader_charge_e": 0.01}, "neighbours_ang": "1 Ru at 2.493, 2 Ru at 2.665, 4 Ru at 2.675, 4 Ru at 2.935, 2 Ru at 2.962", "segregation_on_the_coarser_mesh_eV": -0.084}}, {"height_ang": -1.31, "segregation_energy_eV": {"r2SCAN": -0.333}, "r2SCAN": {"without_the_guest": {"neighbours_ang": "1 Ru at 2.619, 2 Ru at 2.641, 2 Ru at 2.647, 2 Ru at 2.669, 2 Ru at 2.704, 2 Ru at 2.715, 1 Ru at 2.802", "bader_charge_e": -0.01}, "neighbours_ang": "2 Ru at 2.526, 2 Ru at 2.585, 1 Ru at 2.615, 2 Ru at 2.684, 2 Ru at 2.705, 2 Ru at 2.718, 1 Ru at 2.849", "segregation_on_the_coarser_mesh_eV": -0.348}}, {"height_ang": -7.66, "segregation_energy_eV": {"r2SCAN": 0.044}, "r2SCAN": {"without_the_guest": {"neighbours_ang": "3 Ru at 2.635, 2 Ru at 2.644, 1 Ru at 2.652, 4 Ru at 2.704, 2 Ru at 2.709", "bader_charge_e": 0.0}, "neighbours_ang": "3 Ru at 2.604, 3 Ru at 2.618, 6 Ru at 2.690", "segregation_on_the_coarser_mesh_eV": 0.043}}, {"height_ang": -8.18, "role": "the reference", "stands_at_eV": 0.0, "r2SCAN": {"without_the_guest": {"neighbours_ang": "4 Ru at 2.637, 2 Ru at 2.654, 2 Ru at 2.697, 2 Ru at 2.704, 2 Ru at 2.709", "bader_charge_e": 0.0}, "neighbours_ang": "1 Ru at 2.604, 3 Ru at 2.610, 2 Ru at 2.627, 2 Ru at 2.680, 4 Ru at 2.692"}}], "relaxation_volume_at_the_reference_from_the_cell's_pressure_r2SCAN_ang3": -4.1, "clean_fault_r2SCAN": {"energy_mJ_per_m2": 981, "expansion_along_the_normal_ang": 0.09, "volume_for_each_site_ang3": 13.57}, "perfect_crystal_r2SCAN": {"space_group": "P6_3/mmc (194)", "unstrained_cell_to_which_the_indices_refer": {"a_ang": 2.704, "b_ang": 2.704, "c_ang": 4.263, "alpha": 90.0, "beta": 90.0, "gamma": 120.0}, "bulk_modulus_at_fixed_shape_and_sites_GPa": 338}, "structures_r2SCAN": {"about": "The atoms are those nearest the guest, in Å from it, with z along the fault's normal.", "cell_ang": [[8.113, -6.333, 0.0], [8.113, 6.333, 0.0], [0.0, 0.0, 34.85]], "at_a_height_of_0.0_ang": ["Ru -1.286 -0.854 -1.839", "Ru -1.286 -0.854 1.839", "Ru 1.286 -0.854 -1.839", "Ru 1.286 -0.854 1.839", "Ru 0.000 -2.525 0.000", "Ru -1.331 1.810 -1.298", "Ru -1.331 1.810 1.298", "Ru 1.331 1.810 -1.298", "Ru 1.331 1.810 1.298", "Ru 2.746 0.004 0.000", "Ru -2.746 0.004 0.000", "Ru 0.000 0.873 -3.401", "Ru 0.000 0.873 3.401", "Ru 0.000 3.720 0.000", "Ru 2.683 -2.577 0.000", "Ru -2.683 -2.577 0.000", "Ru 0.000 -2.863 -2.866", "Ru 0.000 -2.863 2.866", "Ru -2.704 0.870 -3.418", "Ru -2.704 0.870 3.418", "Ru 2.704 0.870 -3.418", "Ru 2.704 0.870 3.418", "Ru 0.000 3.456 -2.903", "Ru 0.000 3.456 2.903", "Ru 4.072 -0.892 -1.950", "Ru 4.072 -0.892 1.950", "Ru -4.072 -0.892 -1.950", "Ru -4.072 -0.892 1.950", "Ru -2.706 3.725 0.000", "Ru 2.706 3.725 0.000"], "at_the_reference": ["Ru 0.000 -0.299 -2.587", "Ru -1.317 0.863 2.080", "Ru 1.317 0.863 2.080", "Ru 0.000 2.557 0.535", "Ru 1.324 -1.999 -1.073", "Ru -1.324 -1.999 -1.073", "Ru 1.345 -1.730 1.544", "Ru -1.345 -1.730 1.544", "Ru 2.691 0.001 0.002", "Ru -2.691 0.001 0.002", "Ru -1.343 1.723 -1.577", "Ru 1.343 1.723 -1.577", "Ru 0.000 -0.873 3.628", "Ru -2.694 2.573 0.510", "Ru 2.694 2.573 0.510", "Ru 2.698 -0.272 -2.609", "Ru -2.698 -0.272 -2.609", "Ru 0.000 -3.735 0.520", "Ru 0.000 2.867 3.140", "Ru 0.000 -2.865 -3.152", "Ru 2.707 -0.867 3.638", "Ru -2.707 -0.867 3.638", "Ru 2.709 -3.744 0.518", "Ru -2.709 -3.744 0.518", "Ru -4.064 0.856 2.097", "Ru -1.352 4.322 -1.067", "Ru 1.352 4.322 -1.067", "Ru 4.064 0.856 2.097", "Ru 4.057 -2.021 -1.062", "Ru -4.057 -2.021 -1.062"]}, "notes_on_the_results": {"doubts": ["The two farthest sites differ by 0.044 eV, or 4% of the largest energy near the fault, so the reference is that uncertain."]}, "run_times": ["r²SCAN relaxation of the perfect crystal, in the DFT code (2 atoms): 19 s on 8 vCPUs (AMD EPYC).", "a search of a boundary's structures on the learned potential PET-MAD (44 atoms): 78 s on 16 vCPUs (AMD EPYC).", "r²SCAN relaxation of a fault, with single points of it and of the perfect crystal, in the DFT code (44 atoms): 1,285 s on 16 vCPUs (AMD EPYC).", "a search of a guest's sites and forms on the learned potential PET-MAD (264 atoms): 92 s on 16 vCPUs (AMD EPYC).", "r²SCAN runs of the wide cell without a guest, in the DFT code, 2 runs (264 atoms): 446 to 813 s each on 16 vCPUs (AMD EPYC).", "r²SCAN relaxation and single point of a guest at one site, in the DFT code, 5 runs (263 atoms): 176 to 189 s each on one H200.", "PBEsol search for the perfect crystal's volume, in the DFT code (2 atoms): 7 s on 8 vCPUs (AMD EPYC).", "PBEsol single points on r²SCAN's structures, in the DFT code, 3 runs (263 atoms): 1,270 to 2,009 s each on 32 vCPUs (AMD EPYC).", "RPBE search for the perfect crystal's volume, in the DFT code (2 atoms): 9 s on 8 vCPUs (AMD EPYC).", "RPBE single points on r²SCAN's structures, in the DFT code, 3 runs (263 atoms): 1,753 to 3,027 s each on 32 vCPUs (AMD EPYC)."]}